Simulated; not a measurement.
{"material": "Pm-3m HoHg(100) on Fm-3m LaN(100)", "family": "metals on semiconductors and insulators", "design": {"substrate": "LaN", "film": "HoHg", "fit": 1}, "method": "One abrupt interface between two stoichiometric slabs in vacuum, at 0 K, with the film strained to the substrate. Indices are on the axes of each space group's standard setting. Each crystal was relaxed beforehand in r²SCAN+rVV10 in VASP. The learned potential PET-MAD ranked its faces and endings, and with D3 chose the arrangement, and but for magnetic metals and some other magnets set the film's thinning and inner displacements and each slab's far face, which DFT holds as they are. r²SCAN+rVV10 in our DFT code (PAW, 480 eV, dipole correction) relaxed up to 6 Å on each side of the interface, and the same atoms of each slab alone, for up to three pairs of endings. The values are those of the pair with the highest work of separation less the cost of its two cuts, which is the potential's less what the bare slabs gain in DFT. Band edges are those of the unstrained bulk crystals in HSE06, plus any spin–orbit shift from r²SCAN in VASP, lined up by the atoms' potentials in each slab's middle, and followed to the interface along any field there.", "check_against_measurements": {"summary": "The barriers were compared with published measurements on 249 pairs, whatever face was measured and with a pair's two barriers related by its measured gap, and were 0.45 eV off for electrons and 0.53 for holes (root mean square), with the largest misses on wide gaps. Their differences between two substrates under one metal beat predicting none, though for electrons only narrowly without the gaps of over 5 eV, but those between two metals on one substrate didn't: they were 0.44 eV off against 0.38, though 70% of those measured at 0.2 eV or more had the right sign. The works were compared with those of 62 pairs, mostly from liquid drops on ceramics or glass and then raised by 28% (the median by which the solid metals' calculated surface energies exceed their liquids' measured surface tensions), and were 0.76 J/m² too high on average, most of all on nitrides, SiC and diamond, and their differences were worse than predicting none (1.04 against 0.54 J/m²). The dipole is unchecked. Where two metals' barriers were calculated to differ by 0.65 eV or more, the measured difference was typically a third of that, so a ranking of metals is the calculation's, and may not hold in real contacts. The 25 electron barriers that were calculated at 0.6 eV or less, with 1.5 eV or more for holes, were 0.5 eV too low on average. About a fifth of the library was added after this comparison: most of its magnets, ordered alloys and semimetals, every crystal of over 24 atoms, and those with Pr, Nd or a noble gas. Eleven electron barriers with those metals, seven of them Cr's, were then 0.77 eV off, or 0.43 without Cr on BN, which was 2.2 eV too low. Three more were stopped unfinished.", "properties": {"electron barrier": {"bar": "missed, with an error in a change of substrate of 0.63 eV, against a bar of 0.40 and 1.31 for predicting no change", "least_change_taken_as_resolved": "0.65 eV"}, "hole barrier": {"bar": "missed, with an error in a change of substrate of 0.80 eV, against a bar of 0.40 and 1.71 for predicting no change", "least_change_taken_as_resolved": "0.8 eV"}}, "failed": {"a barrier's change between two metals on one substrate": "an error of 0.44 eV, against a bar of 0.40 and 0.38 for predicting no change", "work of separation": "an error in a change of 1.04 J/m², against a bar of 0.45 and 0.54 for predicting no change"}}, "known_limit": "Against measurements of liquid metals on crystals with a gap, this method's works of separation did worse than predicting no change. They are those of ideal, clean faces, and can be many times the measured ones, above all on diamond, SiC and nitrides. Where our DFT code holds a lanthanide's 4f shell in the core, it uses pslibrary's PAW files with an added f projector. That projector was set by agreement with VASP, so a repeat in VASP isn't wholly independent. Our DFT code often warns that a k-mesh, which is shifted off Γ, lacks the crystal's symmetry. For 107 bulk crystals with that warning, the HSE06 gaps were within 0.1 eV of VASP's. Its effect on the slabs is untested.", "warnings": ["The 4f electrons of Ho are held in the core, as for a trivalent atom, by pslibrary's PAW files with an added f projector that was set by agreement with VASP.", "Nothing tests how far the two crystals would react in time, or whether this interface could be grown. Other faces, endings or oxygen contents can give very different values."], "caution": "Some of these results are doubtful; see the notes after them.", "substrate": {"formula": "LaN", "space_group": "Fm-3m", "lattice_lengths_A": [5.29, 5.29, 5.29], "face": "(100)", "cells_in_the_ending": 1, "outer_planes_before_relaxing": "LaN, LaN at 2.6 Å", "on_the_relaxed_bare_face": "each element's outermost atom lies at a depth of 0.0 Å for La and 0.2 Å for N", "hse06_gap_eV": 0.64, "r2scan_rvv10_gap_without_spin_orbit_coupling_eV": 0.13, "spin_orbit_coupling_included": true, "bare_ionisation_energy_eV": 3.5, "bare_electron_affinity_eV": 2.85}, "film": {"formula": "HoHg", "space_group": "Pm-3m", "lattice_lengths_A": [3.66, 3.66, 3.66], "face": "(100)", "cells_in_the_ending": 1, "outer_planes_before_relaxing": "Ho, Hg at 1.8 Å", "on_the_relaxed_bare_face": "each element's outermost atom lies at a depth of 0.0 Å for Ho and 1.4 Å for Hg", "note": "The lattice lengths are the unstrained crystal's, and the bare levels the strained film's.", "bare_work_function_eV": 3.35}, "fit": "1 cell of HoHg(100) on 1 of LaN(100), with [001] along [011], in 14.0 Å² and 26 atoms; the film is strained by +2.2% and +2.2% in the plane and −2.7% along its normal", "values": {"electron_barrier_eV": -0.58, "hole_barrier_eV": 1.23, "work_of_separation_J_per_m2": 2.5, "shortest_distance_across_A": 2.19, "interface_dipole_eV": 1.08}, "standard_errors": {"electron_barrier_eV": 0.58, "hole_barrier_eV": 0.58, "interface_dipole_eV": 0.58}, "definitions": {"electron_barrier_eV": "The substrate's conduction edge less the Fermi level.", "hole_barrier_eV": "The Fermi level less the substrate's valence edge.", "work_of_separation_J_per_m2": "The energy to part the interface into two relaxed slabs, with the film still strained.", "shortest_distance_across_A": "The shortest distance between an atom of the substrate and one of the film.", "interface_dipole_eV": "How far joining raises the film's levels against the substrate's, from where a common vacuum level puts them.", "standard_errors": "Rough allowances for tied endings, a field in a slab, charge in r²SCAN's bands or a semimetal's gap on the k-mesh. They aren't statistical, and leave out the method's own error."}, "search": ["the learned potential PET-MAD, with D3's dispersion, relaxed 32 placings of 2 pairs of endings, and has a work of separation of 2.58 J/m² for this one", "LaN ends, before relaxing and in one cell of its face, in LaN, LaN at 2.6 Å", "HoHg ends, before relaxing and in one cell of its face, in Ho, Hg at 1.8 Å", "the potential has no spin, and was given Y in place of Ho"], "other_endings": ["in the same DFT with HoHg ending in Hg, Ho at 1.8 Å, which ranks 0.94 J/m² behind: electron barrier −0.33 eV, hole barrier 0.97 eV, dipole +1.88 eV and work of separation 1.58 J/m², with a bare work function of 4.41 eV for HoHg and Hg–N nearest across (its joined cell's furthest atom, of N, moved 0.20 Å; less sure, for charge in r²SCAN's own bands and a negative barrier)"], "bonding": "shortest distance across 2.19 Å (Ho–N, the film's atom first); contacts within 1.17 times their covalent radii and 0.7 Å of both atoms' shortest: Ho–N 7.1 per nm² at 2.19 Å", "structure": {"cell_A": [[3.741, 0.0, 0.0], [0.0, 3.741, 0.0], [0.0, 0.0, 50.4]], "symbols": "La N La N La N La N La N La N La N La N La N Hg Ho Hg Ho Hg Ho Hg Ho", "substrate_atoms": 18, "positions_from_the_learned_potential_A": [[0.0, 0.0, 7.32], [1.86, 1.86, 7.42], [1.87, 1.87, 9.85], [3.74, 0.0, 9.77], [0.0, 0.0, 12.45], [1.87, 1.87, 12.45], [1.87, 1.87, 15.09], [0.0, 0.0, 15.09], [0.0, 0.0, 17.74], [1.87, 1.87, 17.74], [1.87, 1.87, 20.38], [0.0, -0.0, 20.38], [0.0, 0.0, 23.03], [1.87, 1.87, 23.03], [1.87, 1.86, 25.55], [3.73, 0.0, 25.68], [0.0, 3.73, 28.09], [1.87, 1.86, 28.37], [0.0, 3.71, 43.08], [1.88, 1.85, 41.47], [0.01, 3.73, 39.61], [1.88, 1.85, 37.8], [0.01, 3.72, 36.02], [1.88, 1.85, 34.2], [0.01, 3.72, 32.25], [1.87, 1.85, 30.58]], "relaxed_positions_A": [[0.0, 0.0, 7.32], [1.86, 1.86, 7.42], [1.87, 1.87, 9.85], [3.74, 0.0, 9.77], [0.0, 0.0, 12.45], [1.87, 1.87, 12.45], [1.87, 1.87, 15.09], [0.0, 0.0, 15.09], [0.0, 0.0, 17.74], [1.87, 1.87, 17.74], [1.87, 1.87, 20.38], [0.0, 0.0, 20.38], [0.0, 0.0, 23.03], [1.87, 1.87, 23.03], [1.87, 1.87, 25.6], [3.74, -0.0, 25.75], [0.0, 3.74, 28.18], [1.87, 1.86, 28.47], [0.0, 3.72, 43.13], [1.87, 1.85, 41.52], [0.01, 3.73, 39.67], [1.87, 1.86, 37.86], [0.0, 3.73, 36.08], [1.87, 1.86, 34.21], [0.0, 3.73, 32.28], [1.87, 1.86, 30.66]], "largest_force_eV_per_A": 0.038}, "notes_on_the_results": {"warnings": ["The Fermi level has reached r²SCAN's own conduction band, whose carriers hold it back, so the barriers are less sure. The edges are read just behind the relaxed atoms.", "A negative barrier's size isn't reliable, since the edges were corrected after the charge had settled, and the k-mesh misses the band's extremum. It means that there is little or no barrier, and that the other is about the gap."]}, "run_times": ["structure search with the learned potential PET-MAD and D3 (26 atoms): 85 s on 16 vCPUs (Intel Xeon).", "r²SCAN+rVV10 potentials and edges of a bulk crystal in our DFT code (2 atoms): 3 s on 16 vCPUs (AMD EPYC).", "HSE06 band edges of a bulk crystal in our DFT code (2 atoms): 4 s on 16 vCPUs (AMD EPYC).", "r²SCAN+rVV10 relaxation of a slab in our DFT code, 3 runs (18 to 26 atoms): 27 to 86 s each on 16 vCPUs (AMD EPYC).", "r²SCAN+rVV10 single point of a slab in our DFT code, 3 runs (18 to 26 atoms): 37 to 144 s each on 16 vCPUs (AMD EPYC).", "r²SCAN+rVV10 relaxation of a slab in our DFT code, 2 runs (8 atoms): 62 to 86 s each on 16 vCPUs (AMD EPYC, Intel Xeon).", "r²SCAN+rVV10 single point of a slab in our DFT code, 2 runs (8 atoms): 39 to 42 s each on 16 vCPUs (AMD EPYC)."]}